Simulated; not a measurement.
{"series": "Guests between the atoms in Mg3CdTe4 (P-43m)", "what_changes": "the guest", "about": "These values are gathered from the members' own records, and the series may have further members that aren't given here. A pair of members is compared in the methods that have both. The methods disagree on it if two put it in opposite orders, each by more than any stated margin, and it's otherwise too close to tell if one is within that margin. Signs are counted likewise. A percentage is null where the mean size is within the margin. Agreement between methods doesn't show that they're right.", "quantities": [{"quantity": "the donor level, at which it stops being positive, in eV below the conduction-band bottom", "methods_and_checks": ["Each member is one guest atom in a supercell at one k-point, corrected for the cell's size, and usually by a larger cell in r²SCAN, which in narrow gaps has four. With VASP its structures were searched for in PBEsol and relaxed in r²SCAN, with rVV10 where that is named. The hybrids HSE06 and DD-RSH-CAM, in our DFT code, start mainly from those and from each other's, and r²SCAN's levels are set against HSE06's band edges, so the three aren't independent. Spin–orbit coupling is left out. Where an element has several sites, members may be on different ones. A value that isn't settled is left out, and the members' own records have further doubts. On 104 measured levels r²SCAN was 14% of the gap off on average, which passed our mark. It missed on 3d metals on a site and in Ge. On 105 measured levels HSE06 was 13% of the gap off on average, which passed our mark. It missed on 3d metals on a site, on interstitials and in Ge. On 98 measured levels DD-RSH-CAM was 16% of the gap off on average, which passed our mark. It missed on 3d metals on a site, on interstitials, in Ge, on single acceptors, on interstitial hydrogen and on 3d metals. The tests of the method as it's run here weren't blind: the calculation, and our rules for which values count, were refined after results on those cases had been seen, though nothing was fitted to them. In earlier blind tests against measurement, all three passed our mark on hydrogen and missed it on single donors, and r²SCAN passed it on 3d metals and missed it on single acceptors. A level in the gap is never negative, so the tally of signs says nothing here."], "members": [{"member": "H", "note": "It is (+1/−1) in each method.", "r²SCAN+rVV10": 1.36, "HSE06": 1.31, "DD-RSH-CAM": 1.59}, {"member": "Li", "note": "None is counted, though there may be one, in each method. At a charge of −1 it has taken one Cd's site in r²SCAN+rVV10, so the atom without a site is the host's."}, {"member": "B", "note": "It was also given starting structures that our other runs suggested, which other members may have lacked. At a charge of +3 it has taken one Mg's site in r²SCAN+rVV10, so the atom without a site is the host's.", "r²SCAN+rVV10": 1.09, "HSE06": 1.0, "DD-RSH-CAM": 1.32}, {"member": "C", "r²SCAN+rVV10": 1.96, "HSE06": 1.82, "DD-RSH-CAM": 2.12}, {"member": "N", "r²SCAN+rVV10": 2.01, "HSE06": 2.11, "DD-RSH-CAM": 2.51}, {"member": "O", "r²SCAN+rVV10": 2.48, "HSE06": 2.59, "DD-RSH-CAM": 2.93}, {"member": "F", "note": "It is (+1/−1) in HSE06 and DD-RSH-CAM. It rests on a trapped carrier's orbital in r²SCAN+rVV10.", "r²SCAN+rVV10": 2.35, "HSE06": 2.23, "DD-RSH-CAM": 2.55}, {"member": "Na", "note": "None is counted, though there may be one, in each method. At a charge of −1 it has taken one Cd's site in r²SCAN+rVV10, so the atom without a site is the host's."}, {"member": "Al", "note": "It is (+1/−1) in HSE06 and DD-RSH-CAM. It was also given starting structures that our other runs suggested, which other members may have lacked. At a charge of +3 it has taken one Mg's site in r²SCAN+rVV10, so the atom without a site is the host's.", "r²SCAN+rVV10": 0.32, "HSE06": 0.26, "DD-RSH-CAM": 0.48}, {"member": "Si", "note": "At a charge of +4 it has taken one Mg's site in r²SCAN+rVV10, so the atom without a site is the host's.", "r²SCAN+rVV10": 1.26, "HSE06": 1.32, "DD-RSH-CAM": 1.57}, {"member": "P", "note": "It isn't settled in r²SCAN+rVV10. At a charge of +3 it has taken one Mg's site in r²SCAN+rVV10, so the atom without a site is the host's.", "HSE06": 1.47, "DD-RSH-CAM": 1.77}, {"member": "Cl", "note": "It is (+1/−1) in each method.", "r²SCAN+rVV10": 1.88, "HSE06": 1.83, "DD-RSH-CAM": 2.17}, {"member": "Ar", "note": "None was found in each method."}, {"member": "K", "note": "None is counted, though there may be one, in each method."}, {"member": "Ti", "note": "It was also given starting structures that our other runs suggested, which other members may have lacked. At a charge of 0 it has taken one Cd's site in r²SCAN+rVV10, so the atom without a site is the host's.", "r²SCAN+rVV10": 0.59, "HSE06": 0.64, "DD-RSH-CAM": 1.05}, {"member": "Cr", "note": "It was also given starting structures that our other runs suggested, which other members may have lacked. At a charge of 0 and −1 it has taken one Cd's site in r²SCAN+rVV10, so the atom without a site is the host's.", "r²SCAN+rVV10": 0.41, "HSE06": 0.29, "DD-RSH-CAM": 0.44}, {"member": "Mn", "note": "It was also given starting structures that our other runs suggested, which other members may have lacked. At a charge of +1 and 0 it has taken one Cd's site in r²SCAN+rVV10, so the atom without a site is the host's.", "r²SCAN+rVV10": 0.84, "HSE06": 0.87, "DD-RSH-CAM": 1.14}, {"member": "Fe", "note": "It is (+1/−1) in r²SCAN+rVV10. It isn't settled in HSE06.", "r²SCAN+rVV10": 0.37, "DD-RSH-CAM": 0.57}, {"member": "Co", "note": "It is (+1/−1) in r²SCAN+rVV10 and HSE06. It isn't settled in DD-RSH-CAM.", "r²SCAN+rVV10": 0.37, "HSE06": 0.24}, {"member": "Ni", "note": "It isn't settled in DD-RSH-CAM.", "r²SCAN+rVV10": 1.2, "HSE06": 0.62}, {"member": "Cu", "note": "It is (+1/−1) in each method.", "r²SCAN+rVV10": 0.35, "HSE06": 0.24, "DD-RSH-CAM": 0.35}, {"member": "Zn", "note": "It is (+2/0) in each method.", "r²SCAN+rVV10": 1.13, "HSE06": 1.08, "DD-RSH-CAM": 1.26}, {"member": "As", "note": "It is (+1/−1) in HSE06 and DD-RSH-CAM. At a charge of +3 it has taken one Mg's site in r²SCAN+rVV10, so the atom without a site is the host's.", "r²SCAN+rVV10": 1.37, "HSE06": 1.33, "DD-RSH-CAM": 1.64}, {"member": "Mo", "r²SCAN+rVV10": 0.6, "HSE06": 0.55, "DD-RSH-CAM": 0.64}, {"member": "Ru", "note": "It was also given starting structures that our other runs suggested, which other members may have lacked.", "r²SCAN+rVV10": 1.19, "HSE06": 1.16, "DD-RSH-CAM": 1.22}, {"member": "Pd", "r²SCAN+rVV10": 2.18, "HSE06": 2.28, "DD-RSH-CAM": 2.52}, {"member": "Ag", "note": "It is (+1/−1) in each method.", "r²SCAN+rVV10": 0.3, "HSE06": 0.26, "DD-RSH-CAM": 0.47}, {"member": "Ta", "note": "It is (+1/−1) in DD-RSH-CAM. It was also given starting structures that our other runs suggested, which other members may have lacked. At a charge of +3 it has taken one Mg's site in r²SCAN+rVV10, so the atom without a site is the host's.", "r²SCAN+rVV10": 0.27, "HSE06": 0.22, "DD-RSH-CAM": 0.45}, {"member": "W", "note": "It was also given starting structures that our other runs suggested, which other members may have lacked. At a charge of +4 it has taken one Mg's site in r²SCAN+rVV10, so the atom without a site is the host's.", "r²SCAN+rVV10": 0.66, "HSE06": 0.66, "DD-RSH-CAM": 0.82}, {"member": "Pt", "r²SCAN+rVV10": 2.03, "HSE06": 2.11, "DD-RSH-CAM": 2.46}, {"member": "Au", "note": "It is (+1/−1) in each method.", "r²SCAN+rVV10": 0.78, "HSE06": 0.66, "DD-RSH-CAM": 0.88}], "agreement": {"margin": 0.05, "all methods": {"on_each_member's_sign": {"agree": 27, "disagree": 0}, "on_each_pair's_order": {"agree": 305, "disagree": 8, "too_close_to_tell": 33}}, "HSE06 against r²SCAN+rVV10": {"on_each_member's_sign": {"agree": 25, "disagree": 0}, "on_each_pair's_order": {"agree": 267, "disagree": 3, "too_close_to_tell": 30}, "mean_difference": -0.052, "mean_absolute_difference_as_percent_of_the_mean_size": 8.1, "mean_absolute_difference_in_changes_between_members_as_percent_of_their_mean_size": 15.5}, "DD-RSH-CAM against r²SCAN+rVV10": {"on_each_member's_sign": {"agree": 24, "disagree": 0}, "on_each_pair's_order": {"agree": 250, "disagree": 4, "too_close_to_tell": 22}, "mean_difference": 0.224, "mean_absolute_difference_as_percent_of_the_mean_size": 19.3, "mean_absolute_difference_in_changes_between_members_as_percent_of_their_mean_size": 19.4}}}, {"quantity": "the acceptor level, at which it turns negative, in eV above the valence-band top", "methods_and_checks": ["Each member is one guest atom in a supercell at one k-point, corrected for the cell's size, and usually by a larger cell in r²SCAN, which in narrow gaps has four. With VASP its structures were searched for in PBEsol and relaxed in r²SCAN, with rVV10 where that is named. The hybrids HSE06 and DD-RSH-CAM, in our DFT code, start mainly from those and from each other's, and r²SCAN's levels are set against HSE06's band edges, so the three aren't independent. Spin–orbit coupling is left out. Where an element has several sites, members may be on different ones. A value that isn't settled is left out, and the members' own records have further doubts. On 104 measured levels r²SCAN was 14% of the gap off on average, which passed our mark. It missed on 3d metals on a site and in Ge. On 105 measured levels HSE06 was 13% of the gap off on average, which passed our mark. It missed on 3d metals on a site, on interstitials and in Ge. On 98 measured levels DD-RSH-CAM was 16% of the gap off on average, which passed our mark. It missed on 3d metals on a site, on interstitials, in Ge, on single acceptors, on interstitial hydrogen and on 3d metals. The tests of the method as it's run here weren't blind: the calculation, and our rules for which values count, were refined after results on those cases had been seen, though nothing was fitted to them. In earlier blind tests against measurement, all three passed our mark on hydrogen and missed it on single donors, and r²SCAN passed it on 3d metals and missed it on single acceptors. A level in the gap is never negative, so the tally of signs says nothing here."], "members": [{"member": "H", "note": "It is (+1/−1) in each method.", "r²SCAN+rVV10": 1.39, "HSE06": 1.44, "DD-RSH-CAM": 1.76}, {"member": "Li", "note": "None is counted, though there may be one, in each method. At a charge of −1 it has taken one Cd's site in r²SCAN+rVV10, so the atom without a site is the host's."}, {"member": "B", "note": "It was also given starting structures that our other runs suggested, which other members may have lacked. At a charge of +3 it has taken one Mg's site in r²SCAN+rVV10, so the atom without a site is the host's.", "r²SCAN+rVV10": 2.21, "HSE06": 2.17, "DD-RSH-CAM": 2.53}, {"member": "C", "r²SCAN+rVV10": 1.98, "HSE06": 1.97, "DD-RSH-CAM": 2.32}, {"member": "N", "r²SCAN+rVV10": 1.29, "HSE06": 1.3, "DD-RSH-CAM": 1.84}, {"member": "O", "note": "It is (0/−2) in each method.", "r²SCAN+rVV10": 1.32, "HSE06": 1.4, "DD-RSH-CAM": 1.67}, {"member": "F", "note": "It is (+1/−1) in HSE06 and DD-RSH-CAM. It rests on a trapped carrier's orbital in r²SCAN+rVV10.", "r²SCAN+rVV10": 0.5, "HSE06": 0.53, "DD-RSH-CAM": 0.81}, {"member": "Na", "note": "None is counted, though there may be one, in each method. At a charge of −1 it has taken one Cd's site in r²SCAN+rVV10, so the atom without a site is the host's."}, {"member": "Al", "note": "It is (+1/−1) in HSE06 and DD-RSH-CAM. It was also given starting structures that our other runs suggested, which other members may have lacked. At a charge of +3 it has taken one Mg's site in r²SCAN+rVV10, so the atom without a site is the host's.", "r²SCAN+rVV10": 2.5, "HSE06": 2.49, "DD-RSH-CAM": 2.87}, {"member": "Si", "note": "At a charge of +4 it has taken one Mg's site in r²SCAN+rVV10, so the atom without a site is the host's.", "r²SCAN+rVV10": 2.4, "HSE06": 2.47, "DD-RSH-CAM": 2.77}, {"member": "P", "note": "It rests on a trapped carrier's orbital in r²SCAN+rVV10. At a charge of +3 it has taken one Mg's site in r²SCAN+rVV10, so the atom without a site is the host's.", "r²SCAN+rVV10": 1.55, "HSE06": 1.3, "DD-RSH-CAM": 1.61}, {"member": "Cl", "note": "It is (+1/−1) in each method.", "r²SCAN+rVV10": 0.88, "HSE06": 0.93, "DD-RSH-CAM": 1.18}, {"member": "Ar", "note": "None was found in each method."}, {"member": "K", "note": "None is counted, though there may be one, in each method."}, {"member": "Ti", "note": "None is counted, though there may be one, in each method. It was also given starting structures that our other runs suggested, which other members may have lacked. At a charge of 0 it has taken one Cd's site in r²SCAN+rVV10, so the atom without a site is the host's."}, {"member": "Cr", "note": "It was also given starting structures that our other runs suggested, which other members may have lacked. At a charge of 0 and −1 it has taken one Cd's site in r²SCAN+rVV10, so the atom without a site is the host's.", "r²SCAN+rVV10": 2.64, "HSE06": 2.61, "DD-RSH-CAM": 2.94}, {"member": "Mn", "note": "None was found in each method. It was also given starting structures that our other runs suggested, which other members may have lacked. At a charge of +1 and 0 it has taken one Cd's site in r²SCAN+rVV10, so the atom without a site is the host's."}, {"member": "Fe", "note": "It is (+1/−1) in r²SCAN+rVV10. It isn't settled in HSE06.", "r²SCAN+rVV10": 2.38, "DD-RSH-CAM": 3.18}, {"member": "Co", "note": "It is (+1/−1) in r²SCAN+rVV10 and HSE06. It isn't settled in DD-RSH-CAM.", "r²SCAN+rVV10": 2.39, "HSE06": 2.52}, {"member": "Ni", "note": "It isn't settled in DD-RSH-CAM.", "r²SCAN+rVV10": 2.65, "HSE06": 2.65}, {"member": "Cu", "note": "It is (+1/−1) in each method.", "r²SCAN+rVV10": 2.4, "HSE06": 2.51, "DD-RSH-CAM": 3.0}, {"member": "Zn", "note": "None is counted, though there may be one, in each method."}, {"member": "As", "note": "It is (+1/−1) in HSE06 and DD-RSH-CAM. At a charge of +3 it has taken one Mg's site in r²SCAN+rVV10, so the atom without a site is the host's.", "r²SCAN+rVV10": 1.45, "HSE06": 1.42, "DD-RSH-CAM": 1.72}, {"member": "Mo", "note": "None is counted, though there may be one, in r²SCAN+rVV10 and HSE06.", "DD-RSH-CAM": 3.0}, {"member": "Ru", "note": "It was also given starting structures that our other runs suggested, which other members may have lacked.", "r²SCAN+rVV10": 2.42, "HSE06": 2.57, "DD-RSH-CAM": 3.31}, {"member": "Pd", "note": "None was found in each method."}, {"member": "Ag", "note": "It is (+1/−1) in each method.", "r²SCAN+rVV10": 2.45, "HSE06": 2.49, "DD-RSH-CAM": 2.88}, {"member": "Ta", "note": "It is (+1/−1) in DD-RSH-CAM. It was also given starting structures that our other runs suggested, which other members may have lacked. At a charge of +3 it has taken one Mg's site in r²SCAN+rVV10, so the atom without a site is the host's.", "r²SCAN+rVV10": 2.57, "HSE06": 2.54, "DD-RSH-CAM": 2.91}, {"member": "W", "note": "It was also given starting structures that our other runs suggested, which other members may have lacked. At a charge of +4 it has taken one Mg's site in r²SCAN+rVV10, so the atom without a site is the host's.", "r²SCAN+rVV10": 2.5, "HSE06": 2.6, "DD-RSH-CAM": 3.11}, {"member": "Pt", "note": "None was found in HSE06.", "r²SCAN+rVV10": 2.65, "DD-RSH-CAM": 3.24}, {"member": "Au", "note": "It is (+1/−1) in each method.", "r²SCAN+rVV10": 1.97, "HSE06": 2.09, "DD-RSH-CAM": 2.48}], "agreement": {"margin": 0.05, "all methods": {"on_each_member's_sign": {"agree": 22, "disagree": 0}, "on_each_pair's_order": {"agree": 175, "disagree": 22, "too_close_to_tell": 30}}, "DD-RSH-CAM against r²SCAN+rVV10": {"on_each_member's_sign": {"agree": 20, "disagree": 0}, "on_each_pair's_order": {"agree": 148, "disagree": 21, "too_close_to_tell": 21}, "mean_difference": 0.434, "mean_absolute_difference_as_percent_of_the_mean_size": 22.0, "mean_absolute_difference_in_changes_between_members_as_percent_of_their_mean_size": 29.5}, "HSE06 against r²SCAN+rVV10": {"on_each_member's_sign": {"agree": 20, "disagree": 0}, "on_each_pair's_order": {"agree": 153, "disagree": 5, "too_close_to_tell": 32}, "mean_difference": 0.027, "mean_absolute_difference_as_percent_of_the_mean_size": 3.4, "mean_absolute_difference_in_changes_between_members_as_percent_of_their_mean_size": 13.0}}}, {"quantity": "formation energy from the elements at 0 K, with the Fermi level in mid-gap, in eV", "methods_and_checks": ["The guest comes from its element at 0 K, and any atom that it replaces returns to its own, so no compound limits their chemical potentials. The Fermi level is in the middle of HSE06's gap, and each method has its own lowest charge there. The elements have r²SCAN's structures and magnetic orders in each method, but for weak moments and moves worth under 0.05 eV, and any change that r²SCAN found in a larger supercell is added in each. Unless it's noted otherwise, the r²SCAN and rev-vdW-DF2 values are VASP's, shifted by our DFT code's difference from it on single points in r²SCAN. The HSE06 value comes from the same code and supercells as its levels, with no dispersion forces. The rev-vdW-DF2 value comes from single points in VASP on r²SCAN's structures and spins, at each charge within 0.5 eV of the lowest in r²SCAN. HSE06's and rev-vdW-DF2's formation energies haven't been checked against measurements."], "members": [{"member": "H", "note": "The charge in mid-gap is +1 in r²SCAN+rVV10, +1 in HSE06, −1 in rev-vdW-DF2.", "r²SCAN+rVV10": 1.3, "HSE06": 1.32, "rev-vdW-DF2": 1.24}, {"member": "Li", "note": "At a charge of −1 it has taken one Cd's site in r²SCAN+rVV10, so the atom without a site is the host's.", "r²SCAN+rVV10": -1.05, "HSE06": -0.96, "rev-vdW-DF2": -0.95}, {"member": "B", "note": "It was also given starting structures that our other runs suggested, which other members may have lacked. At a charge of +3 it has taken one Mg's site in r²SCAN+rVV10, so the atom without a site is the host's.", "r²SCAN+rVV10": 4.29, "HSE06": 4.35, "rev-vdW-DF2": 4.11}, {"member": "C", "r²SCAN+rVV10": 5.16, "HSE06": 5.42, "rev-vdW-DF2": 5.17}, {"member": "N", "r²SCAN+rVV10": 2.72, "HSE06": 3.1, "rev-vdW-DF2": 2.44}, {"member": "O", "note": "The charge in mid-gap is −2 in r²SCAN+rVV10, 0 in HSE06, −2 in rev-vdW-DF2.", "r²SCAN+rVV10": -1.33, "HSE06": -0.95, "rev-vdW-DF2": -1.36}, {"member": "F", "r²SCAN+rVV10": -3.86, "HSE06": -3.53, "rev-vdW-DF2": -3.74}, {"member": "Na", "note": "At a charge of −1 it has taken one Cd's site in r²SCAN+rVV10, so the atom without a site is the host's.", "r²SCAN+rVV10": -0.69, "HSE06": -0.49, "rev-vdW-DF2": -0.5}, {"member": "Al", "note": "It was also given starting structures that our other runs suggested, which other members may have lacked. At a charge of +3 it has taken one Mg's site in r²SCAN+rVV10, so the atom without a site is the host's.", "r²SCAN+rVV10": 2.02, "HSE06": 1.91, "rev-vdW-DF2": 1.63}, {"member": "Si", "note": "The charge in mid-gap is +1 in r²SCAN+rVV10, +1 in HSE06, +2 in rev-vdW-DF2. At a charge of +4 it has taken one Mg's site in r²SCAN+rVV10, so the atom without a site is the host's.", "r²SCAN+rVV10": 3.27, "HSE06": 3.36, "rev-vdW-DF2": 2.94}, {"member": "P", "note": "The charge in mid-gap is 0 in r²SCAN+rVV10, −1 in HSE06. At a charge of +3 it has taken one Mg's site in r²SCAN+rVV10, so the atom without a site is the host's.", "r²SCAN+rVV10": 2.42, "HSE06": 2.63}, {"member": "Cl", "r²SCAN+rVV10": -0.88, "HSE06": -0.5, "rev-vdW-DF2": -0.8}, {"member": "Ar", "r²SCAN+rVV10": 1.68, "HSE06": 2.0, "rev-vdW-DF2": 1.66}, {"member": "K", "r²SCAN+rVV10": -0.24, "HSE06": 0.09, "rev-vdW-DF2": -0.12}, {"member": "Ti", "note": "The charge in mid-gap is +1 in r²SCAN+rVV10, +2 in HSE06, +1 in rev-vdW-DF2. HSE06's value rests on elemental Ti, and a hybrid is poorly suited to a metal with partly filled d bands. It was also given starting structures that our other runs suggested, which other members may have lacked. At a charge of 0 it has taken one Cd's site in r²SCAN+rVV10, so the atom without a site is the host's.", "r²SCAN+rVV10": 1.15, "HSE06": 0.85, "rev-vdW-DF2": 1.62}, {"member": "Cr", "note": "HSE06's value rests on elemental Cr, and a hybrid is poorly suited to a magnetic metal. It was also given starting structures that our other runs suggested, which other members may have lacked. At a charge of 0 and −1 it has taken one Cd's site in r²SCAN+rVV10, so the atom without a site is the host's.", "r²SCAN+rVV10": 1.24, "HSE06": 0.72, "rev-vdW-DF2": 1.85}, {"member": "Mn", "note": "HSE06's value rests on elemental Mn, and a hybrid is poorly suited to a magnetic metal. It was also given starting structures that our other runs suggested, which other members may have lacked. At a charge of +1 and 0 it has taken one Cd's site in r²SCAN+rVV10, so the atom without a site is the host's.", "r²SCAN+rVV10": 0.92, "HSE06": 0.28, "rev-vdW-DF2": 1.63}, {"member": "Fe", "r²SCAN+rVV10": 1.93, "rev-vdW-DF2": 2.17}, {"member": "Co", "note": "HSE06's value rests on elemental Co, and a hybrid is poorly suited to a magnetic metal.", "r²SCAN+rVV10": 1.75, "HSE06": 0.81, "rev-vdW-DF2": 2.3}, {"member": "Ni", "note": "The charge in mid-gap is +1 in r²SCAN+rVV10, +1 in HSE06, 0 in rev-vdW-DF2. HSE06's value rests on elemental Ni, and a hybrid is poorly suited to a magnetic metal.", "r²SCAN+rVV10": 1.73, "HSE06": 0.78, "rev-vdW-DF2": 1.69}, {"member": "Cu", "r²SCAN+rVV10": 1.04, "HSE06": 0.67, "rev-vdW-DF2": 0.99}, {"member": "Zn", "r²SCAN+rVV10": 1.31, "HSE06": 1.23, "rev-vdW-DF2": 1.31}, {"member": "As", "note": "At a charge of +3 it has taken one Mg's site in r²SCAN+rVV10, so the atom without a site is the host's.", "r²SCAN+rVV10": 2.5, "HSE06": 2.56, "rev-vdW-DF2": 2.32}, {"member": "Mo", "note": "HSE06's value rests on elemental Mo, and a hybrid is poorly suited to a metal with partly filled d bands.", "r²SCAN+rVV10": 3.54, "HSE06": 3.23, "rev-vdW-DF2": 4.16}, {"member": "Ru", "note": "HSE06's value rests on elemental Ru, and a hybrid is poorly suited to a metal with partly filled d bands. It was also given starting structures that our other runs suggested, which other members may have lacked.", "r²SCAN+rVV10": 3.14, "HSE06": 2.48, "rev-vdW-DF2": 3.6}, {"member": "Pd", "note": "HSE06's value rests on elemental Pd, and a hybrid is poorly suited to a metal with partly filled d bands.", "r²SCAN+rVV10": 0.72, "HSE06": 0.19, "rev-vdW-DF2": 0.65}, {"member": "Ag", "r²SCAN+rVV10": 0.82, "HSE06": 0.67, "rev-vdW-DF2": 0.8}, {"member": "Ta", "note": "HSE06's value rests on elemental Ta, and a hybrid is poorly suited to a metal with partly filled d bands. It was also given starting structures that our other runs suggested, which other members may have lacked. At a charge of +3 it has taken one Mg's site in r²SCAN+rVV10, so the atom without a site is the host's.", "r²SCAN+rVV10": 3.72, "HSE06": 3.58, "rev-vdW-DF2": 4.04}, {"member": "W", "note": "The charge in mid-gap is +1 in r²SCAN+rVV10, +1 in HSE06, +2 in rev-vdW-DF2. HSE06's value rests on elemental W, and a hybrid is poorly suited to a metal with partly filled d bands. It was also given starting structures that our other runs suggested, which other members may have lacked. At a charge of +4 it has taken one Mg's site in r²SCAN+rVV10, so the atom without a site is the host's.", "r²SCAN+rVV10": 5.36, "HSE06": 5.17, "rev-vdW-DF2": 5.64}, {"member": "Pt", "note": "HSE06's value rests on elemental Pt, and a hybrid is poorly suited to a metal with partly filled d bands.", "r²SCAN+rVV10": 1.31, "HSE06": 0.87, "rev-vdW-DF2": 1.29}, {"member": "Au", "r²SCAN+rVV10": 1.16, "HSE06": 1.03, "rev-vdW-DF2": 1.11}], "agreement": {"margin": 0.1, "all methods": {"on_each_member's_sign": {"agree": 30, "disagree": 0, "too_close_to_tell": 1}, "on_each_pair's_order": {"agree": 398, "disagree": 34, "too_close_to_tell": 32}}, "HSE06 against r²SCAN+rVV10": {"on_each_member's_sign": {"agree": 29, "disagree": 0, "too_close_to_tell": 1}, "on_each_pair's_order": {"agree": 393, "disagree": 11, "too_close_to_tell": 31}, "mean_difference": -0.112, "mean_absolute_difference_as_percent_of_the_mean_size": 15.4, "mean_absolute_difference_in_changes_between_members_as_percent_of_their_mean_size": 20.2}, "rev-vdW-DF2 against r²SCAN+rVV10": {"on_each_member's_sign": {"agree": 30, "disagree": 0}, "on_each_pair's_order": {"agree": 393, "disagree": 15, "too_close_to_tell": 27}, "mean_difference": 0.105, "mean_absolute_difference_as_percent_of_the_mean_size": 10.7, "mean_absolute_difference_in_changes_between_members_as_percent_of_their_mean_size": 14.8}}}, {"quantity": "its charge with the Fermi level in mid-gap", "methods_and_checks": ["Each member is one guest atom in a supercell at one k-point, corrected for the cell's size, and usually by a larger cell in r²SCAN, which in narrow gaps has four. With VASP its structures were searched for in PBEsol and relaxed in r²SCAN, with rVV10 where that is named. The hybrids HSE06 and DD-RSH-CAM, in our DFT code, start mainly from those and from each other's, and r²SCAN's levels are set against HSE06's band edges, so the three aren't independent. Spin–orbit coupling is left out. Where an element has several sites, members may be on different ones. A value that isn't settled is left out, and the members' own records have further doubts. On 104 measured levels r²SCAN was 14% of the gap off on average, which passed our mark. It missed on 3d metals on a site and in Ge. On 105 measured levels HSE06 was 13% of the gap off on average, which passed our mark. It missed on 3d metals on a site, on interstitials and in Ge. On 98 measured levels DD-RSH-CAM was 16% of the gap off on average, which passed our mark. It missed on 3d metals on a site, on interstitials, in Ge, on single acceptors, on interstitial hydrogen and on 3d metals. The tests of the method as it's run here weren't blind: the calculation, and our rules for which values count, were refined after results on those cases had been seen, though nothing was fitted to them. In earlier blind tests against measurement, all three passed our mark on hydrogen and missed it on single donors, and r²SCAN passed it on 3d metals and missed it on single acceptors. In the tallies, a charge of 0 or two equal charges count as too close to tell."], "members": [{"member": "H", "r²SCAN+rVV10": 1.0, "HSE06": 1.0, "DD-RSH-CAM": 1.0}, {"member": "Li", "note": "At a charge of −1 it has taken one Cd's site in r²SCAN+rVV10, so the atom without a site is the host's.", "r²SCAN+rVV10": 1.0, "HSE06": 1.0, "DD-RSH-CAM": 1.0}, {"member": "B", "note": "It was also given starting structures that our other runs suggested, which other members may have lacked. At a charge of +3 it has taken one Mg's site in r²SCAN+rVV10, so the atom without a site is the host's.", "r²SCAN+rVV10": 1.0, "HSE06": 1.0, "DD-RSH-CAM": 1.0}, {"member": "C", "r²SCAN+rVV10": 0.0, "HSE06": 0.0, "DD-RSH-CAM": 0.0}, {"member": "N", "r²SCAN+rVV10": -1.0, "HSE06": -1.0, "DD-RSH-CAM": 0.0}, {"member": "O", "r²SCAN+rVV10": -2.0, "HSE06": 0.0, "DD-RSH-CAM": -2.0}, {"member": "F", "r²SCAN+rVV10": -1.0, "HSE06": -1.0, "DD-RSH-CAM": -1.0}, {"member": "Na", "note": "At a charge of −1 it has taken one Cd's site in r²SCAN+rVV10, so the atom without a site is the host's.", "r²SCAN+rVV10": 1.0, "HSE06": 1.0, "DD-RSH-CAM": 1.0}, {"member": "Al", "note": "It was also given starting structures that our other runs suggested, which other members may have lacked. At a charge of +3 it has taken one Mg's site in r²SCAN+rVV10, so the atom without a site is the host's.", "r²SCAN+rVV10": 1.0, "HSE06": 1.0, "DD-RSH-CAM": 1.0}, {"member": "Si", "note": "At a charge of +4 it has taken one Mg's site in r²SCAN+rVV10, so the atom without a site is the host's.", "r²SCAN+rVV10": 1.0, "HSE06": 1.0, "DD-RSH-CAM": 1.0}, {"member": "P", "note": "At a charge of +3 it has taken one Mg's site in r²SCAN+rVV10, so the atom without a site is the host's.", "r²SCAN+rVV10": 0.0, "HSE06": -1.0, "DD-RSH-CAM": -1.0}, {"member": "Cl", "r²SCAN+rVV10": -1.0, "HSE06": -1.0, "DD-RSH-CAM": -1.0}, {"member": "Ar", "r²SCAN+rVV10": 0.0, "HSE06": 0.0, "DD-RSH-CAM": 0.0}, {"member": "K", "r²SCAN+rVV10": 1.0, "HSE06": 1.0, "DD-RSH-CAM": 1.0}, {"member": "Ti", "note": "It was also given starting structures that our other runs suggested, which other members may have lacked. At a charge of 0 it has taken one Cd's site in r²SCAN+rVV10, so the atom without a site is the host's.", "r²SCAN+rVV10": 1.0, "HSE06": 2.0, "DD-RSH-CAM": 2.0}, {"member": "Cr", "note": "It was also given starting structures that our other runs suggested, which other members may have lacked. At a charge of 0 and −1 it has taken one Cd's site in r²SCAN+rVV10, so the atom without a site is the host's.", "r²SCAN+rVV10": 1.0, "HSE06": 1.0, "DD-RSH-CAM": 1.0}, {"member": "Mn", "note": "It was also given starting structures that our other runs suggested, which other members may have lacked. At a charge of +1 and 0 it has taken one Cd's site in r²SCAN+rVV10, so the atom without a site is the host's.", "r²SCAN+rVV10": 2.0, "HSE06": 2.0, "DD-RSH-CAM": 2.0}, {"member": "Fe", "r²SCAN+rVV10": 1.0, "DD-RSH-CAM": 2.0}, {"member": "Co", "r²SCAN+rVV10": 1.0, "HSE06": 1.0}, {"member": "Ni", "r²SCAN+rVV10": 1.0, "HSE06": 1.0}, {"member": "Cu", "r²SCAN+rVV10": 1.0, "HSE06": 1.0, "DD-RSH-CAM": 1.0}, {"member": "Zn", "r²SCAN+rVV10": 2.0, "HSE06": 2.0, "DD-RSH-CAM": 2.0}, {"member": "As", "note": "At a charge of +3 it has taken one Mg's site in r²SCAN+rVV10, so the atom without a site is the host's.", "r²SCAN+rVV10": 1.0, "HSE06": 1.0, "DD-RSH-CAM": 1.0}, {"member": "Mo", "r²SCAN+rVV10": 1.0, "HSE06": 1.0, "DD-RSH-CAM": 1.0}, {"member": "Ru", "note": "It was also given starting structures that our other runs suggested, which other members may have lacked.", "r²SCAN+rVV10": 1.0, "HSE06": 1.0, "DD-RSH-CAM": 1.0}, {"member": "Pd", "r²SCAN+rVV10": 0.0, "HSE06": 0.0, "DD-RSH-CAM": 0.0}, {"member": "Ag", "r²SCAN+rVV10": 1.0, "HSE06": 1.0, "DD-RSH-CAM": 1.0}, {"member": "Ta", "note": "It was also given starting structures that our other runs suggested, which other members may have lacked. At a charge of +3 it has taken one Mg's site in r²SCAN+rVV10, so the atom without a site is the host's.", "r²SCAN+rVV10": 2.0, "HSE06": 2.0, "DD-RSH-CAM": 2.0}, {"member": "W", "note": "It was also given starting structures that our other runs suggested, which other members may have lacked. At a charge of +4 it has taken one Mg's site in r²SCAN+rVV10, so the atom without a site is the host's.", "r²SCAN+rVV10": 1.0, "HSE06": 1.0, "DD-RSH-CAM": 1.0}, {"member": "Pt", "r²SCAN+rVV10": 0.0, "HSE06": 0.0, "DD-RSH-CAM": 0.0}, {"member": "Au", "r²SCAN+rVV10": 1.0, "HSE06": 1.0, "DD-RSH-CAM": 1.0}], "agreement": {"all methods": {"on_each_member's_sign": {"agree": 24, "disagree": 0, "too_close_to_tell": 7}, "on_each_pair's_order": {"agree": 257, "disagree": 5, "too_close_to_tell": 201}}, "HSE06 against r²SCAN+rVV10": {"on_each_member's_sign": {"agree": 24, "disagree": 0, "too_close_to_tell": 6}, "on_each_pair's_order": {"agree": 252, "disagree": 4, "too_close_to_tell": 179}, "mean_difference": 0.0667, "mean_absolute_difference_as_percent_of_the_mean_size": 13.8, "mean_absolute_difference_in_changes_between_members_as_percent_of_their_mean_size": 28.3}, "DD-RSH-CAM against r²SCAN+rVV10": {"on_each_member's_sign": {"agree": 23, "disagree": 0, "too_close_to_tell": 6}, "on_each_pair's_order": {"agree": 241, "disagree": 1, "too_close_to_tell": 164}, "mean_difference": 0.069, "mean_absolute_difference_as_percent_of_the_mean_size": 14.3, "mean_absolute_difference_in_changes_between_members_as_percent_of_their_mean_size": 27.5}}}, {"quantity": "the distance from the guest to its nearest atom at that charge, in Å", "methods_and_checks": ["It is VASP's, in the first supercell, after a search in PBEsol, and wasn't checked against measurement. Each functional relaxes from the last one's structure, and stops once it's predicted to gain under 8 meV more (16 in r²SCAN, after its first step), so distances may be a few hundredths of an Å off its own minimum, or still the last one's."], "members": [{"member": "H", "r²SCAN+rVV10": 1.7}, {"member": "Li", "note": "At a charge of −1 it has taken one Cd's site in r²SCAN+rVV10, so the atom without a site is the host's.", "r²SCAN+rVV10": 2.77}, {"member": "B", "note": "It was also given starting structures that our other runs suggested, which other members may have lacked. At a charge of +3 it has taken one Mg's site in r²SCAN+rVV10, so the atom without a site is the host's.", "r²SCAN+rVV10": 2.16}, {"member": "C", "r²SCAN+rVV10": 2.03}, {"member": "N", "r²SCAN+rVV10": 2.02}, {"member": "O", "r²SCAN+rVV10": 1.95}, {"member": "F", "r²SCAN+rVV10": 2.05}, {"member": "Na", "note": "At a charge of −1 it has taken one Cd's site in r²SCAN+rVV10, so the atom without a site is the host's.", "r²SCAN+rVV10": 2.99}, {"member": "Al", "note": "It was also given starting structures that our other runs suggested, which other members may have lacked. At a charge of +3 it has taken one Mg's site in r²SCAN+rVV10, so the atom without a site is the host's.", "r²SCAN+rVV10": 2.98}, {"member": "Si", "note": "At a charge of +4 it has taken one Mg's site in r²SCAN+rVV10, so the atom without a site is the host's.", "r²SCAN+rVV10": 2.63}, {"member": "P", "note": "At a charge of +3 it has taken one Mg's site in r²SCAN+rVV10, so the atom without a site is the host's.", "r²SCAN+rVV10": 2.43}, {"member": "Cl", "r²SCAN+rVV10": 2.49}, {"member": "Ar", "r²SCAN+rVV10": 2.84}, {"member": "K", "r²SCAN+rVV10": 3.09}, {"member": "Ti", "note": "It was also given starting structures that our other runs suggested, which other members may have lacked. At a charge of 0 it has taken one Cd's site in r²SCAN+rVV10, so the atom without a site is the host's.", "r²SCAN+rVV10": 2.94}, {"member": "Cr", "note": "It was also given starting structures that our other runs suggested, which other members may have lacked. At a charge of 0 and −1 it has taken one Cd's site in r²SCAN+rVV10, so the atom without a site is the host's.", "r²SCAN+rVV10": 2.81}, {"member": "Mn", "note": "It was also given starting structures that our other runs suggested, which other members may have lacked. At a charge of +1 and 0 it has taken one Cd's site in r²SCAN+rVV10, so the atom without a site is the host's.", "r²SCAN+rVV10": 2.75}, {"member": "Fe", "r²SCAN+rVV10": 2.75}, {"member": "Co", "r²SCAN+rVV10": 2.7}, {"member": "Ni", "r²SCAN+rVV10": 2.69}, {"member": "Cu", "r²SCAN+rVV10": 2.69}, {"member": "Zn", "r²SCAN+rVV10": 2.7}, {"member": "As", "note": "At a charge of +3 it has taken one Mg's site in r²SCAN+rVV10, so the atom without a site is the host's.", "r²SCAN+rVV10": 2.56}, {"member": "Mo", "r²SCAN+rVV10": 2.87}, {"member": "Ru", "note": "It was also given starting structures that our other runs suggested, which other members may have lacked.", "r²SCAN+rVV10": 2.82}, {"member": "Pd", "r²SCAN+rVV10": 2.76}, {"member": "Ag", "r²SCAN+rVV10": 2.82}, {"member": "Ta", "note": "It was also given starting structures that our other runs suggested, which other members may have lacked. At a charge of +3 it has taken one Mg's site in r²SCAN+rVV10, so the atom without a site is the host's.", "r²SCAN+rVV10": 3.05}, {"member": "W", "note": "It was also given starting structures that our other runs suggested, which other members may have lacked. At a charge of +4 it has taken one Mg's site in r²SCAN+rVV10, so the atom without a site is the host's.", "r²SCAN+rVV10": 2.83}, {"member": "Pt", "r²SCAN+rVV10": 2.71}, {"member": "Au", "r²SCAN+rVV10": 2.73}]}]}